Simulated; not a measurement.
{"formula": "SrIn2N2", "space_group": "P6_3/mmc", "property": "Seebeck coefficient against doping and temperature", "of": {"carriers": "electrons"}, "method": {"name": "Boltzmann equation at a constant relaxation time, on r²SCAN's bands with spin–orbit coupling", "program": "The DFT code and BoltzTraP2 26.3.1", "known_error": "In our tests on 18 doped crystals with gaps under 1 eV in r²SCAN, it missed 76 measured coefficients by 24 μV/K in the median, and nine in ten by under 100. Our checks add no k-points between the lines that a note describes, so a value can occasionally be off by several times what they show, above all where many bands cross near an edge, as in a supercell."}, "notes": ["Each mass is that of one parabolic band with as many electrons and the same conductivity or Seebeck coefficient. Those are of the electrons alone, and count the undoped crystal's own among them.", "The values without an axis are for grains of all orientations side by side.", "While one sign of carrier conducts, the coefficient depends on how the relaxation time changes with energy, and not on its length. The second set of values has scattering in proportion to the density of states, which in doped crystals missed measurements by more, nearly always falling short, and sometimes had the wrong sign.", "The highest power factor is sought among the dopings of 10¹⁷ to 10²¹ per cm³ that give the coefficient the carriers' own sign, and leave the Fermi level within 0.5 eV of the gap.", "Doping only moves the Fermi level in the static crystal's bands, which is crude at 10²¹ per cm³. Phonon drag and polarons are left out, and whether the crystal can be so doped or so heated isn't calculated."], "caution": "Some of these results are doubtful; see the notes after them.", "values": {"net_doping_per_cm3": [1e+18, 1e+19, 1e+20, 1e+21], "seebeck_coefficient_microvolt_per_K": {"300 K": [-225, -78, -23, null], "600 K": [-316, -142, -46, null], "900 K": [-299, -191, -70, null]}, "seebeck_coefficient_with_scattering_by_density_of_states_microvolt_per_K": {"300 K": [null, -41, -3, null], "600 K": [-257, -88, -8, null], "900 K": [-287, -127, -16, null]}, "seebeck_coefficient_by_axis_microvolt_per_K": {"a": {"300 K": [-227, -80, -24, null], "600 K": [-320, -146, -49, null], "900 K": [-340, -195, -72, null]}, "c": {"300 K": [-223, null, -21, null], "600 K": [-312, -139, -43, null], "900 K": [-257, -186, -66, null]}}, "conductivity_over_relaxation_time_1e18_per_ohm_m_s": {"300 K": [0.23, 2.0, 12, null], "600 K": [0.2, 1.8, 12, null], "900 K": [0.24, 1.7, 12, null]}, "conductivity_over_relaxation_time_by_axis_1e18_per_ohm_m_s": {"a": {"300 K": [0.17, 1.5, 10, null], "600 K": [0.16, 1.4, 10, null], "900 K": [0.18, 1.3, 9.8, null]}, "c": {"300 K": [0.34, 2.9, 17, null], "600 K": [0.3, 2.6, 16, null], "900 K": [0.36, 2.4, 16, null]}}, "undoped_seebeck_coefficient_microvolt_per_K": {"300 K": -498, "600 K": -272, "900 K": -198}, "undoped_seebeck_coefficient_with_scattering_by_density_of_states_microvolt_per_K": {"300 K": -1024, "600 K": -514, "900 K": -342}, "undoped_seebeck_coefficient_by_axis_microvolt_per_K": {"a": {"300 K": -953, "600 K": -484, "900 K": -336}, "c": {"300 K": null, "600 K": -111, "900 K": -84}}, "undoped_conductivity_over_relaxation_time_1e18_per_ohm_m_s": {"300 K": 1e-05, "600 K": 0.011, "900 K": 0.14}, "undoped_conductivity_over_relaxation_time_by_axis_1e18_per_ohm_m_s": {"a": {"300 K": 6.2e-06, "600 K": 0.0069, "900 K": 0.092}, "c": {"300 K": 1.8e-05, "600 K": 0.018, "900 K": 0.22}}, "undoped_carriers_of_each_sign_per_cm3": {"300 K": 33000000000000.0, "600 K": 4e+16, "900 K": 5.9e+17}, "fermi_level_above_the_conduction_band_bottom_eV": {"300 K": [0.01, 0.13, 0.46, null], "600 K": [-0.06, 0.1, 0.45, null], "900 K": [-0.12, 0.07, 0.43, null]}, "conductivity_mass_in_electron_masses": {"300 K": [0.12, 0.14, 0.23, null], "600 K": [0.14, 0.15, 0.23, null], "900 K": [0.16, 0.17, 0.24, null]}, "seebeck_mass_in_electron_masses": {"300 K": [0.12, 0.13, 0.16, null], "600 K": [0.13, 0.13, 0.17, null], "900 K": [0.13, 0.14, 0.17, null]}, "highest_power_factor_over_relaxation_time_1e10_W_per_m_K2_s": {"300 K": 1.4, "600 K": 3.7, "900 K": 6.7}, "doping_at_that_power_factor_per_cm3": {"300 K": 3e+18, "600 K": 1e+19, "900 K": 2e+19}, "seebeck_coefficient_at_that_power_factor_microvolt_per_K": {"300 K": -139, "600 K": -135, "900 K": -134}, "gap_of_these_bands_eV": 0.62}, "structure": {"cell": {"a": 3.51, "c": 16.485}, "sites": [["Sr", "2a", 0, 0, 0], ["In", "4f", "1/3", "2/3", 0.1652], ["N", "4f", "1/3", "2/3", 0.6019]], "relaxed_in": "r²SCAN", "starting_structure": "a guess, made by putting other elements into another crystal's structure, and relaxing or resizing it with learned potentials"}, "ground_state": {"method": "r²SCAN", "program": "dft", "energy_above_hull_meV_per_atom": 0, "magnetic_order": "none"}, "notes_on_the_results": {"notes": ["The undoped crystal's own electrons and holes change the coefficient by 10 μV/K or more up to 10¹⁸ per cm³ at 900 K, and the second set's often at heavier doping and lower temperature too. Those values hang on the gap, and on giving electrons and holes the same relaxation time. r²SCAN usually makes a gap too narrow. HSE06 gives these bands a gap of 1.12 eV.", "The bands have a gap of 0.62 eV, against a gap of 0.62 eV without spin–orbit coupling.", "The sums count the calculated bands' states within 1.2 eV of the band edges, with BoltzTraP2's limit on the Fermi function's argument (fd._FD_XMAX) set to 60. For the second set, our script finds the mean squared velocity at each energy in bins of 0.005 meV, on up to eight randomly shifted k-meshes.", "BoltzTraP2 interpolated the bands from 219 k-points that symmetry leaves distinct, and misses further points near the edges by about 1 meV. The crystal's lattice planes lie up to 16.5 Å apart, so each k-point near a band edge was put on a line of 12 across the zone, at right angles to those planes. As a check, the sums were repeated with lines of half as many, and with a Fourier series that is smoother from one line to the next, each time with other random shifts. That changes the given tables of Seebeck coefficients and conductivities by 5% or less, with a coefficient's size taken as at least 86 μV/K and at most 500. Any that it changes by over 5%, or doesn't give, is null, as is an axis's coefficient wherever its conductivity is. So is any mass or power factor that rests on one, or itself changes by over 10%, or whose best doping isn't settled.", "The undoped values hang on the gap, and the coefficient above all on the assumption that electrons and holes have the same relaxation time. At 300 and 600 K they hold only for a perfect crystal, since a real one's defects can outnumber so few carriers.", "A Seebeck coefficient is also null where the Fermi level would lie over 0.5 eV beyond the gap, which wasn't calculated.", "The remaining notes are on the crystal's structure and ground state.", "At its size, the gap in r²SCAN is typically 20 to 40% too narrow, by our tests, and can be under half the real one."]}, "run_times": {"this_property": ["r²SCAN+SOC single point with band energies, 3 runs (10 atoms, 128 k-points): from 8 s (bands at 32 k-points) to 19 s (bands at 20 k-points) on 16 vCPUs, summing to 38 s.", "r²SCAN+SOC single point with band energies (10 atoms, 128 k-points, bands at 3 k-points): 29 s on 4 vCPUs (Intel Xeon).", "r²SCAN+SOC single point with band energies (10 atoms, 128 k-points, bands at 155 k-points): 74 s on 4 vCPUs (Intel Xeon).", "BoltzTraP2, band interpolation and Boltzmann transport, 3 runs (10 atoms, 12 bands): from 34 s to 59 s (both of those: 219 irreducible k-points) on 4 vCPUs (AMD EPYC), summing to 2.5 min.", "Together these used 27 vCPU-minutes."]}}